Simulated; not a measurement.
{"material": "Pbcn W₂C(101) on C2/c Y₂SiO₅(10-1)", "family": "metals on semiconductors and insulators", "design": {"substrate": "Y2SiO5", "film": "W2C", "fit": 1}, "method": "One abrupt interface between two stoichiometric slabs in vacuum, at 0 K, with the film strained to the substrate. Indices are on the axes of each space group's standard setting. Each crystal was relaxed beforehand in r²SCAN+rVV10 in VASP. The learned potential PET-MAD ranked its faces and endings, and with D3 chose the arrangement, and but for magnetic metals and some other magnets set the film's thinning and inner displacements and each slab's far face, which DFT holds as they are. r²SCAN+rVV10 in our DFT code (PAW, 480 eV, dipole correction) relaxed up to 6 Å on each side of the interface, and the same atoms of each slab alone, for up to three pairs of endings. The values are those of the pair with the highest work of separation less the cost of its two cuts, which is the potential's less what the bare slabs gain in DFT. Band edges are those of the unstrained bulk crystals in HSE06, plus any spin–orbit shift from r²SCAN in VASP, lined up by the atoms' potentials in each slab's middle, and followed to the interface along any field there.", "check_against_measurements": {"summary": "The barriers were compared with published measurements on 249 pairs, whatever face was measured and with a pair's two barriers related by its measured gap, and were 0.45 eV off for electrons and 0.53 for holes (root mean square), with the largest misses on wide gaps. Their differences between two substrates under one metal beat predicting none, though for electrons only narrowly without the gaps of over 5 eV, but those between two metals on one substrate didn't: they were 0.44 eV off against 0.38, though 70% of those measured at 0.2 eV or more had the right sign. The works were compared with those of 62 pairs, mostly from liquid drops on ceramics or glass and then raised by 28% (the median by which the solid metals' calculated surface energies exceed their liquids' measured surface tensions), and were 0.76 J/m² too high on average, most of all on nitrides, SiC and diamond, and their differences were worse than predicting none (1.04 against 0.54 J/m²). The dipole is unchecked. Where two metals' barriers were calculated to differ by 0.65 eV or more, the measured difference was typically a third of that, so a ranking of metals is the calculation's, and may not hold in real contacts. The 25 electron barriers that were calculated at 0.6 eV or less, with 1.5 eV or more for holes, were 0.5 eV too low on average. About a fifth of the library was added after this comparison: most of its magnets, ordered alloys and semimetals, every crystal of over 24 atoms, and those with Pr, Nd or a noble gas. Eleven electron barriers with those metals, seven of them Cr's, were then 0.77 eV off, or 0.43 without Cr on BN, which was 2.2 eV too low. Three more were stopped unfinished.", "properties": {"electron barrier": {"bar": "missed, with an error in a change of substrate of 0.63 eV, against a bar of 0.40 and 1.31 for predicting no change", "least_change_taken_as_resolved": "0.65 eV"}, "hole barrier": {"bar": "missed, with an error in a change of substrate of 0.80 eV, against a bar of 0.40 and 1.71 for predicting no change", "least_change_taken_as_resolved": "0.8 eV"}}, "failed": {"a barrier's change between two metals on one substrate": "an error of 0.44 eV, against a bar of 0.40 and 0.38 for predicting no change", "work of separation": "an error in a change of 1.04 J/m², against a bar of 0.45 and 0.54 for predicting no change"}}, "known_limit": "Against measurements of liquid metals on crystals with a gap, this method's works of separation did worse than predicting no change. They are those of ideal, clean faces, and can be many times the measured ones, above all on diamond, SiC and nitrides. Our DFT code often warns that a k-mesh, which is shifted off Γ, lacks the crystal's symmetry. For 107 bulk crystals with that warning, the HSE06 gaps were within 0.1 eV of VASP's. Its effect on the slabs is untested.", "warnings": ["Only those faces of Y₂SiO₅ that have small cells were tried, so it may have one of lower energy.", "Nothing tests how far the two crystals would react in time, or whether this interface could be grown. Other faces, endings or oxygen contents can give very different values."], "substrate": {"formula": "Y2SiO5", "space_group": "C2/c", "lattice_lengths_A": [14.412, 6.704, 10.377], "face": "(10-1)", "cells_in_the_ending": 1, "outer_planes_before_relaxing": "O₂, Y₂O₂ at 0.4 Å, Si₂O₂ at 1.2 Å, Y₂O₂ at 1.8 Å", "on_the_relaxed_bare_face": "each element's outermost atom lies at a depth of 0.0 Å for O, 0.6 Å for Y and 1.1 Å for Si", "hse06_gap_eV": 6.56, "r2scan_rvv10_gap_without_spin_orbit_coupling_eV": 5.42, "spin_orbit_coupling_included": true, "bare_ionisation_energy_eV": 7.17, "bare_electron_affinity_eV": 0.61}, "film": {"formula": "W2C", "space_group": "Pbcn", "lattice_lengths_A": [4.705, 6.063, 5.194], "face": "(101)", "cells_in_the_ending": 1, "outer_planes_before_relaxing": "W, W₂ at 1.2 Å, WC₂ at 1.5 Å, W at 1.7 Å (the cut goes through a plane of W₂, and leaves it partly filled, with W)", "on_the_relaxed_bare_face": "each element's outermost atom lies at a depth of 0.0 Å for W and 0.6 Å for C", "note": "The lattice lengths are the unstrained crystal's, and the bare levels the strained film's.", "bare_work_function_eV": 4.28}, "fit": "2 cells of W₂C(101) on 1 of Y₂SiO₅(10-1), with [10-1] along [010], in 83.7 Å² and 212 atoms; the film is strained by +3.0% and −4.3% in the plane and +0.6% along its normal", "values": {"electron_barrier_eV": 2.06, "hole_barrier_eV": 4.5, "work_of_separation_J_per_m2": 2.17, "shortest_distance_across_A": 1.97, "interface_dipole_eV": 1.61}, "standard_errors": {"work_of_separation_J_per_m2": 0.18, "electron_barrier_eV": 0.2, "hole_barrier_eV": 0.2, "interface_dipole_eV": 0.54, "shortest_distance_across_A": 0.03}, "definitions": {"electron_barrier_eV": "The substrate's conduction edge less the Fermi level.", "hole_barrier_eV": "The Fermi level less the substrate's valence edge.", "work_of_separation_J_per_m2": "The energy to part the interface into two relaxed slabs, with the film still strained.", "shortest_distance_across_A": "The shortest distance between an atom of the substrate and one of the film.", "interface_dipole_eV": "How far joining raises the film's levels against the substrate's, from where a common vacuum level puts them.", "standard_errors": "Rough allowances for tied endings, a field in a slab, charge in r²SCAN's bands or a semimetal's gap on the k-mesh. They aren't statistical, and leave out the method's own error."}, "search": ["the learned potential PET-MAD, with D3's dispersion, relaxed 96 placings of 6 pairs of endings, and has a work of separation of 2.25 J/m² for this one", "Y₂SiO₅ ends, before relaxing and in one cell of its face, in O₂, Y₂O₂ at 0.4 Å, Si₂O₂ at 1.2 Å, Y₂O₂ at 1.8 Å", "W₂C ends, before relaxing and in one cell of its face, in W, W₂ at 1.2 Å, WC₂ at 1.5 Å, W at 1.7 Å (the cut goes through a plane of W₂, and leaves it partly filled, with W)"], "other_endings": ["in the same DFT with Y₂SiO₅ ending in O₄, Y₂ at 0.4 Å, Si₂O₂ at 1.0 Å, Y₂O₂ at 1.7 Å, which ranks 0.02 J/m² behind: electron barrier 1.65 eV, hole barrier 4.91 eV, dipole +1.01 eV and work of separation 2.02 J/m², with a bare ionisation energy of 8.18 eV for Y₂SiO₅ and W–O nearest across (its joined cell's furthest atom, of O, moved 0.38 Å)", "in the same DFT with Y₂SiO₅ ending in O₄, Y₂ at 0.4 Å, Si₂O₂ at 1.0 Å, Y₂O₂ at 1.7 Å and W₂C ending in W₂, WC₂ at 0.4 Å, W at 0.6 Å, W₂ at 1.8 Å, which ranks 0.14 J/m² behind: electron barrier 2.34 eV, hole barrier 4.22 eV, dipole +0.53 eV and work of separation 1.81 J/m², with a bare ionisation energy of 8.18 eV for Y₂SiO₅, a bare work function of 4.49 eV for W₂C and W–O nearest across (its joined cell's furthest atom, of O, moved 0.77 Å)", "another pair of endings ties with the first, in this ranking or in the potential's alone, so its values could have come first"], "bonding": "shortest distance across 1.97 Å (W–O, the film's atom first); contacts within 1.17 times their covalent radii and 0.7 Å of both atoms' shortest: W–O 9.6 per nm² at 1.97–2.52 Å, C–Y 3.6 per nm² at 2.41–2.98 Å, W–Y 3.6 per nm² at 3.04–3.45 Å", "structure": {"cell_A": [[6.704, 0.0, 0.0], [0.0, 12.488, 0.0], [0.0, 0.0, 46.08]], "symbols": "O O O O Y Y Si Si O O Y Y O O O O O O O O Y Y O O Si Si Y Y O O O O O O O O Y Y Si Si O O Y Y O O O O O O O O Y Y O O Si Si Y Y O O O O O O O O Y Y Si Si O O Y Y O O O O O O O O Y Y O O Si Si Y Y O O O O O O O O Y Y Si Si O O Y Y O O O O O O O O Y Y O O Si Si Y Y O O O O W C C W W W W C C W W W W C C W W W W C C W W W W C C W W W W C C W W W W C C W W W W C C W W W W C C W W W W C C W W W W C C W W W W C C W W W W C C W W W W C C W W W", "substrate_atoms": 128, "positions_from_the_learned_potential_A": [[6.11, 12.44, 6.84], [3.95, 6.2, 6.84], [1.37, 5.32, 7.28], [1.98, 11.56, 7.27], [4.15, 11.78, 7.42], [5.9, 5.54, 7.43], [2.78, 5.9, 7.91], [0.57, 12.14, 7.91], [6.0, 3.56, 8.03], [4.06, 9.8, 8.03], [1.89, 9.42, 8.54], [1.46, 3.18, 8.54], [3.22, 4.62, 8.85], [0.14, 10.86, 8.85], [2.46, 7.21, 8.85], [0.9, 0.96, 8.85], [4.38, 12.09, 9.56], [5.68, 5.85, 9.56], [3.31, 2.07, 9.68], [0.04, 8.31, 9.68], [5.1, 9.9, 9.96], [4.96, 3.65, 9.96], [0.61, 3.32, 10.47], [2.74, 9.56, 10.47], [3.93, 0.82, 10.51], [6.12, 7.07, 10.51], [2.55, 7.39, 11.14], [0.8, 1.15, 11.14], [5.23, 1.47, 11.27], [4.82, 7.71, 11.27], [0.48, 6.57, 11.64], [2.87, 0.33, 11.63], [2.92, 5.27, 11.87], [0.43, 11.52, 11.87], [4.77, 10.41, 12.28], [5.29, 4.16, 12.28], [0.85, 4.43, 12.35], [2.5, 10.67, 12.35], [6.09, 11.03, 13.02], [3.96, 4.79, 13.02], [2.7, 8.52, 13.09], [0.65, 2.27, 13.09], [5.06, 1.94, 13.57], [4.99, 8.19, 13.57], [0.01, 9.72, 13.76], [3.34, 3.47, 13.76], [5.72, 12.25, 14.01], [4.33, 6.0, 14.01], [0.98, 4.72, 14.6], [2.37, 10.96, 14.6], [6.7, 7.25, 14.85], [3.36, 1.0, 14.85], [1.64, 2.53, 15.04], [1.71, 8.78, 15.04], [4.0, 8.45, 15.52], [6.06, 2.2, 15.52], [0.61, 5.93, 15.59], [2.74, 12.18, 15.59], [5.86, 0.05, 16.26], [4.2, 6.29, 16.26], [1.94, 6.56, 16.34], [1.41, 0.31, 16.34], [3.79, 11.69, 16.74], [6.27, 5.44, 16.74], [6.27, 10.4, 16.94], [3.79, 4.16, 16.94], [1.41, 3.05, 17.34], [1.94, 9.29, 17.34], [4.2, 9.55, 17.41], [5.86, 3.31, 17.41], [2.74, 3.67, 18.09], [0.61, 9.91, 18.09], [6.06, 1.16, 18.16], [4.0, 7.4, 18.16], [1.71, 7.07, 18.64], [1.64, 0.82, 18.64], [3.36, 2.36, 18.83], [6.7, 8.6, 18.83], [2.37, 4.89, 19.08], [0.98, 11.13, 19.08], [4.33, 9.84, 19.67], [5.72, 3.6, 19.67], [3.34, 12.37, 19.92], [0.01, 6.13, 19.92], [4.99, 7.66, 20.11], [5.06, 1.41, 20.11], [0.65, 1.08, 20.59], [2.7, 7.33, 20.59], [3.96, 11.06, 20.66], [6.09, 4.81, 20.66], [2.5, 5.18, 21.33], [0.86, 11.41, 21.32], [5.3, 11.68, 21.39], [4.76, 5.43, 21.41], [0.44, 4.35, 21.82], [2.94, 10.59, 21.84], [2.92, 3.04, 22.0], [0.47, 9.28, 22.05], [4.8, 8.15, 22.43], [5.29, 1.94, 22.42], [0.84, 2.21, 22.42], [2.53, 8.44, 22.51], [6.11, 8.79, 23.18], [3.95, 2.54, 23.16], [2.73, 6.31, 23.3], [0.64, 0.04, 23.24], [5.03, 12.17, 23.65], [5.02, 5.93, 23.66], [0.03, 7.49, 23.95], [3.37, 1.2, 23.89], [5.7, 10.0, 24.15], [4.29, 3.74, 24.19], [1.23, 2.55, 24.59], [2.36, 8.79, 24.81], [6.7, 4.98, 24.82], [3.39, 11.28, 25.06], [1.62, 0.35, 25.17], [1.71, 6.62, 25.27], [4.26, 6.26, 25.74], [5.96, 0.05, 25.62], [0.66, 3.7, 25.54], [2.67, 10.02, 25.8], [5.72, 10.28, 26.39], [4.16, 3.93, 26.43], [1.89, 4.51, 26.32], [1.31, 10.79, 26.37], [3.67, 9.57, 27.02], [6.34, 2.9, 26.55], [6.1, 11.59, 39.03], [4.68, 0.52, 39.24], [1.37, 11.45, 39.09], [3.3, 11.56, 38.63], [3.51, 1.98, 38.53], [1.35, 0.67, 37.63], [1.25, 3.7, 37.54], [6.61, 2.16, 37.41], [3.28, 3.73, 37.3], [5.31, 3.76, 37.06], [5.26, 0.64, 37.06], [3.13, 2.19, 35.85], [3.1, 11.54, 35.83], [1.74, 0.63, 35.57], [5.11, 11.53, 35.56], [0.43, 11.49, 35.26], [0.35, 2.15, 35.24], [4.99, 0.6, 34.1], [4.93, 3.73, 34.09], [3.59, 2.13, 33.8], [0.25, 3.73, 33.8], [2.26, 3.72, 33.5], [2.2, 0.59, 33.5], [0.14, 2.17, 32.36], [0.07, 11.51, 32.33], [5.43, 0.62, 32.07], [2.09, 11.5, 32.04], [4.1, 11.5, 31.73], [4.05, 2.17, 31.75], [1.98, 0.6, 30.6], [1.91, 3.76, 30.6], [0.59, 2.16, 30.29], [3.95, 3.7, 30.32], [5.96, 3.8, 29.99], [5.92, 0.58, 30.03], [3.71, 2.09, 28.9], [3.76, 11.7, 28.96], [2.36, 0.64, 28.3], [5.72, 11.6, 28.4], [1.07, 11.5, 28.43], [0.95, 2.14, 28.28], [5.59, 0.95, 27.38], [6.1, 5.34, 39.03], [4.68, 6.76, 39.24], [1.37, 5.2, 39.09], [3.3, 5.32, 38.63], [3.51, 8.23, 38.53], [1.35, 6.92, 37.63], [1.25, 9.95, 37.54], [6.61, 8.41, 37.41], [3.28, 9.97, 37.3], [5.31, 10.01, 37.06], [5.26, 6.88, 37.06], [3.13, 8.43, 35.85], [3.1, 5.29, 35.83], [1.74, 6.87, 35.57], [5.11, 5.29, 35.56], [0.43, 5.25, 35.26], [0.35, 8.4, 35.24], [4.99, 6.84, 34.1], [4.93, 9.97, 34.09], [3.59, 8.37, 33.8], [0.25, 9.98, 33.8], [2.26, 9.96, 33.5], [2.2, 6.83, 33.5], [0.12, 8.43, 32.34], [0.07, 5.27, 32.34], [5.43, 6.88, 32.06], [2.08, 5.3, 32.05], [4.1, 5.26, 31.81], [4.05, 8.43, 31.68], [2.0, 6.88, 30.56], [1.92, 10.01, 30.51], [0.55, 8.4, 30.29], [3.93, 9.93, 30.17], [5.95, 10.08, 29.95], [5.92, 6.76, 30.03], [3.88, 8.22, 28.75], [3.74, 5.38, 29.07], [2.39, 6.87, 28.27], [5.76, 5.14, 28.39], [1.14, 5.16, 28.35], [0.79, 8.17, 28.28], [5.45, 6.77, 27.25]], "relaxed_positions_A": [[6.11, 12.44, 6.84], [3.95, 6.2, 6.84], [1.37, 5.32, 7.28], [1.98, 11.56, 7.27], [4.15, 11.78, 7.42], [5.9, 5.54, 7.43], [2.78, 5.9, 7.91], [0.57, 12.14, 7.91], [6.0, 3.56, 8.03], [4.06, 9.8, 8.03], [1.89, 9.42, 8.54], [1.46, 3.18, 8.54], [3.22, 4.62, 8.85], [0.14, 10.86, 8.85], [2.46, 7.21, 8.85], [0.9, 0.96, 8.85], [4.38, 12.09, 9.56], [5.68, 5.85, 9.56], [3.31, 2.07, 9.68], [0.04, 8.31, 9.68], [5.1, 9.9, 9.96], [4.96, 3.65, 9.96], [0.61, 3.32, 10.47], [2.74, 9.56, 10.47], [3.93, 0.82, 10.51], [6.12, 7.07, 10.51], [2.55, 7.39, 11.14], [0.8, 1.15, 11.14], [5.23, 1.47, 11.27], [4.82, 7.71, 11.27], [0.48, 6.57, 11.64], [2.87, 0.33, 11.63], [2.92, 5.27, 11.87], [0.43, 11.52, 11.87], [4.77, 10.41, 12.28], [5.29, 4.16, 12.28], [0.85, 4.43, 12.35], [2.5, 10.67, 12.35], [6.09, 11.03, 13.02], [3.96, 4.79, 13.02], [2.7, 8.52, 13.09], [0.65, 2.27, 13.09], [5.06, 1.94, 13.57], [4.99, 8.19, 13.57], [0.01, 9.72, 13.76], [3.34, 3.47, 13.76], [5.72, 12.25, 14.01], [4.33, 6.0, 14.01], [0.98, 4.72, 14.6], [2.37, 10.96, 14.6], [6.7, 7.25, 14.85], [3.36, 1.0, 14.85], [1.64, 2.53, 15.04], [1.71, 8.78, 15.04], [4.0, 8.45, 15.52], [6.06, 2.2, 15.52], [0.61, 5.93, 15.59], [2.74, 12.18, 15.59], [5.86, 0.05, 16.26], [4.2, 6.29, 16.26], [1.94, 6.56, 16.34], [1.41, 0.31, 16.34], [3.79, 11.69, 16.74], [6.27, 5.44, 16.74], [6.27, 10.4, 16.94], [3.79, 4.16, 16.94], [1.41, 3.05, 17.34], [1.94, 9.29, 17.34], [4.2, 9.55, 17.41], [5.86, 3.31, 17.41], [2.74, 3.67, 18.09], [0.61, 9.91, 18.09], [6.06, 1.16, 18.16], [4.0, 7.4, 18.16], [1.71, 7.07, 18.64], [1.64, 0.82, 18.64], [3.36, 2.36, 18.83], [6.7, 8.6, 18.83], [2.37, 4.89, 19.08], [0.98, 11.13, 19.08], [4.33, 9.84, 19.67], [5.72, 3.6, 19.67], [3.34, 12.37, 19.92], [0.01, 6.13, 19.92], [4.99, 7.66, 20.11], [5.06, 1.41, 20.11], [0.65, 1.08, 20.59], [2.7, 7.33, 20.59], [3.96, 11.06, 20.66], [6.09, 4.81, 20.66], [2.5, 5.2, 21.36], [0.88, 11.43, 21.34], [5.31, 11.69, 21.37], [4.76, 5.44, 21.39], [0.43, 4.35, 21.81], [2.95, 10.58, 21.84], [2.94, 3.04, 21.96], [0.48, 9.31, 22.0], [4.81, 8.15, 22.42], [5.31, 1.96, 22.39], [0.86, 2.21, 22.41], [2.53, 8.43, 22.55], [6.14, 8.79, 23.14], [3.97, 2.56, 23.13], [2.77, 6.31, 23.31], [0.66, 0.05, 23.24], [5.04, 12.16, 23.65], [5.07, 5.94, 23.64], [0.13, 7.5, 23.85], [3.39, 1.21, 23.85], [5.73, 9.99, 24.14], [4.31, 3.77, 24.14], [1.28, 2.57, 24.56], [2.46, 8.8, 24.88], [6.73, 4.99, 24.8], [3.4, 11.29, 25.03], [1.66, 0.39, 25.17], [1.75, 6.64, 25.32], [4.32, 6.28, 25.71], [5.95, 0.08, 25.59], [0.7, 3.71, 25.51], [2.67, 10.08, 25.84], [5.76, 10.2, 26.38], [4.25, 3.97, 26.41], [1.9, 4.5, 26.32], [1.28, 10.87, 26.3], [3.63, 9.8, 27.15], [6.36, 2.89, 26.48], [6.03, 11.53, 39.01], [4.62, 0.47, 39.22], [1.31, 11.39, 39.07], [3.23, 11.51, 38.61], [3.44, 1.93, 38.51], [1.28, 0.62, 37.61], [1.18, 3.65, 37.52], [6.55, 2.11, 37.39], [3.21, 3.68, 37.28], [5.25, 3.71, 37.04], [5.2, 0.58, 37.03], [3.06, 2.13, 35.83], [3.03, 11.48, 35.8], [1.67, 0.57, 35.55], [5.05, 11.48, 35.53], [0.36, 11.44, 35.23], [0.28, 2.1, 35.22], [4.93, 0.54, 34.08], [4.87, 3.67, 34.07], [3.52, 2.07, 33.78], [0.18, 3.68, 33.78], [2.2, 3.67, 33.47], [2.13, 0.54, 33.47], [0.06, 2.12, 32.33], [-0.01, 11.43, 32.29], [5.36, 0.56, 32.04], [2.01, 11.45, 32.01], [4.02, 11.46, 31.68], [3.97, 2.1, 31.73], [1.92, 0.55, 30.55], [1.84, 3.72, 30.58], [0.51, 2.13, 30.28], [3.87, 3.63, 30.29], [5.89, 3.79, 29.99], [5.86, 0.52, 29.99], [3.69, 2.04, 28.85], [3.7, 11.62, 28.89], [2.32, 0.61, 28.23], [5.68, 11.56, 28.36], [1.02, 11.46, 28.43], [0.89, 2.11, 28.3], [5.58, 0.92, 27.34], [6.03, 5.29, 39.01], [4.62, 6.71, 39.22], [1.31, 5.15, 39.07], [3.23, 5.27, 38.61], [3.44, 8.17, 38.51], [1.28, 6.87, 37.61], [1.18, 9.89, 37.52], [6.55, 8.36, 37.39], [3.21, 9.92, 37.28], [5.25, 9.95, 37.04], [5.2, 6.83, 37.03], [3.06, 8.38, 35.83], [3.03, 5.24, 35.8], [1.67, 6.82, 35.55], [5.05, 5.23, 35.53], [0.36, 5.2, 35.23], [0.28, 8.34, 35.22], [4.93, 6.79, 34.08], [4.87, 9.92, 34.07], [3.52, 8.32, 33.78], [0.18, 9.92, 33.78], [2.2, 9.91, 33.47], [2.13, 6.78, 33.47], [0.05, 8.37, 32.31], [-0.01, 5.19, 32.31], [5.36, 6.82, 32.04], [2.01, 5.24, 32.03], [4.02, 5.2, 31.79], [3.97, 8.36, 31.67], [1.9, 6.83, 30.55], [1.86, 9.95, 30.49], [0.46, 8.38, 30.26], [3.88, 9.9, 30.17], [5.91, 10.07, 29.98], [5.85, 6.7, 30.0], [3.77, 8.2, 28.78], [3.66, 5.32, 29.07], [2.33, 6.8, 28.23], [5.66, 5.14, 28.34], [1.06, 5.11, 28.38], [0.77, 8.15, 28.27], [5.4, 6.82, 27.27]], "largest_force_eV_per_A": 0.06}, "run_times": ["structure search with the learned potential PET-MAD and D3 (212 atoms): 818 s on 16 vCPUs (AMD EPYC).", "r²SCAN+rVV10 potentials and edges of a bulk crystal in our DFT code (32 atoms): 22 s on 16 vCPUs (Intel Xeon).", "HSE06 band edges of a bulk crystal in our DFT code (32 atoms): 7 s on 60 vCPUs (AMD EPYC).", "r²SCAN+rVV10 relaxation of a slab in our DFT code, 7 runs (84 to 212 atoms): 170 to 1,320 s each on 16 vCPUs (AMD EPYC, Intel Xeon).", "r²SCAN+rVV10 single point of a slab in our DFT code, 3 runs (212 atoms): 355 to 463 s each on 60 vCPUs (AMD EPYC, Intel Xeon).", "r²SCAN+rVV10 single point of a slab in our DFT code, 4 runs (84 to 128 atoms): 66 to 239 s each on 16 vCPUs (AMD EPYC, Intel Xeon)."]}